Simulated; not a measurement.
{"formula": "SrNb5O13", "space_group": "Pbcm", "property": "Bader charges", "method": {"name": "r²SCAN, with Bader's analysis of the density", "program": "our DFT code", "known_error": "In our tests on over 100 crystals, our DFT code's and VASP's mean charges of an element differed by 0.01 e in the median, and by about 0.3 e at most, in perchlorates, where our DFT code's match a calculation with all the electrons."}, "notes": ["Sites are numbered by element in the order of the structure's list, and are given only where an element's atoms differ by 0.05 e or more.", "A Bader charge is not an oxidation state: in a salt it's usually smaller, and in an alloy it also counts how the atoms share the space.", "Our own script averages the atoms' charges, and gives any maximum of the density on a bond between two like atoms of a non-metal or metalloid to those atoms.", "Electrons between the atoms, as in an electride, count as an atom's unless the density has a maximum there.", "The remaining notes are on the crystal's structure and ground state.", "Without a U, r²SCAN can turn an insulating oxide or halide with moments into a metal.", "r²SCAN can give a metal moments that are too large, or that the real one lacks, and can choose the wrong order."], "caution": "The crystal's structure or ground state is in some doubt; see the notes after the results.", "structure": {"cell": {"a": 5.666, "b": 10.82, "c": 16.287}, "sites": [["Sr", "4d", 0.2314, 0.1702, 0.25], ["Nb", "4c", 0.3178, 0.25, 0], ["Nb", "8e", 0.1674, 0.5627, 0.0799], ["Nb", "8e", 0.3331, 0.6336, 0.6365], ["O", "4d", 0.3932, 0.8296, 0.25], ["O", "8e", 0.0929, 0.5112, 0.6493], ["O", "8e", 0.1162, 0.7178, 0.1305], ["O", "8e", 0.1269, 0.104, 0.5062], ["O", "8e", 0.3628, 0.6265, 0.5113], ["O", "8e", 0.396, 0.2462, 0.1141], ["O", "8e", 0.4148, 0.0001, 0.6402]], "relaxed_in": "r²SCAN", "starting_structure": "a guess, made by putting other elements into another crystal's structure, and relaxing or resizing it with learned potentials"}, "values": {"mean_charges_e": {"Sr": 1.72, "Nb": 2.82, "O": -1.22}, "charges_of_unlike_sites_e": {"O1": -1.2, "O2": -1.23, "O3": -1.21, "O4": -1.25, "O5": -1.24, "O6": -1.22, "O7": -1.15}, "mean_basin_volumes_Å3": {"Sr": 18.9, "Nb": 9.3, "O": 14.0}}, "ground_state": {"method": "r²SCAN", "program": "our DFT code", "energy_above_hull_meV_per_atom": 22, "magnetic_order": "ferromagnetic", "kind_of_order_is_decided_in_this_method": false}, "notes_on_the_results": {"notes": ["The remaining notes are on the crystal's structure and ground state.", "The magnetic order is undecided, since a rougher run with opposed spins, which are slight within the atomic spheres, ended near or below parallel spins and wasn't followed up."]}, "run_times": {"this_property": ["Our DFT code, r²SCAN single point with Bader charges (76 atoms, 135 k-points, spin-polarised): 6.8 min on 16 vCPUs (Intel Xeon)."]}}